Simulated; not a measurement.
{"formula": "Ra2Ca(BO3)2", "space_group": "C2/m", "property": "band gap", "method": {"name": "HSE06, without phonons or spin–orbit coupling, but for the values that name the coupling", "program": "dft", "known_error": "In our tests on crystals other than halides to which it gave 4 to 6 eV, HSE06 missed 14 measured band gaps by 0.4 eV on average, nearly always too narrow, and 28 edges of absorption by as much, either way."}, "notes": ["The change that spin–orbit coupling makes to the gap is from HSE06 made self-consistent with it.", "Coordinates of k are in the reciprocal axes of the conventional cell.", "The remaining notes are on the crystal's structure and ground state.", "Nearly all the compounds of Ra from which the hull is built are copies of like elements' compounds, so a missing competing phase is likelier than usual."], "structure": {"cell": {"a": 9.83, "b": 5.547, "c": 6.706, "beta": 119.14}, "sites": [["Ra", "4i", 0.2158, 0, 0.6815], ["Ca", "2a", 0, 0, 0], ["B", "4i", 0.4283, 0, 0.2401], ["O", "4i", 0.274, 0, 0.1908], ["O", "8j", -0.0047, 0.2838, 0.7415]], "relaxed_in": "r²SCAN", "starting_structure": "a guess, made by putting other elements into another crystal's structure, with its cell estimated from like compounds, by learned potentials and a fit to DFT's volumes"}, "values": {"band_gap_eV": 5.81, "gap_type": "direct", "valence_top_at": "Γ", "conduction_bottom_at": "Γ", "least_direct_gap_eV": 5.81, "band_gap_with_spin_orbit_eV": 5.8, "gap_type_with_spin_orbit": "indirect, but nearly direct", "least_direct_gap_with_spin_orbit_eV": 5.82}, "ground_state": {"method": "r²SCAN", "program": "dft", "energy_above_hull_meV_per_atom": 0, "band_gap_eV": 4.86, "band_gap_with_spin_orbit_eV": 4.88, "magnetic_order": "none"}, "notes_on_the_results": {"notes": ["The valence bands are as high at the zone-boundary point k = (1, 0, 0), to within 0.01 eV."]}, "run_times": {"this_property": ["HSE06 single point with band energies, 2 runs (11 atoms): 13 s (3×3×3 k-mesh, bands at 2 k-points) and 14 s (36 k-points, bands at 3 k-points) on 16 vCPUs.", "HSE06+SOC single point with band energies (11 atoms, 3×3×3 k-mesh, bands at 2 k-points): 2.7 min on 32 vCPUs (AMD EPYC).", "Together these used 95 vCPU-minutes."]}}